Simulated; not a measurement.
{"formula": "Ta7Se12", "space_group": "C2/m", "property": "orbital make-up of the electronic states", "method": {"name": "r²SCAN+rVV10, with Löwdin's projections of the states", "program": "our DFT code", "known_error": "In our tests on 61 crystals, our DFT code and VASP agreed within 0.05 eV on a centre and 1 point on a share nine times in ten, but another choice of orbitals often changes a share by 10 to 60% of itself, and typically moves a centre by 0.1 eV, or by 0.3 for an early metal's d and 0.7 for a metal's p."}, "notes": ["Our DFT code projects the states on free atoms' orbitals, made orthogonal by Löwdin's method, and our own script averages over energy, so counts and shares are approximate.", "A shell's centre is the mean energy of the middle 80% of its filled states, over all its element's atoms, and its marks are the means around their 10% and 90% points. Its count includes its share of the bonds, so a formally empty shell has one too.", "Energies are from the Fermi level, and states are counted down to −17 eV. A shell may have gaps between its marks, so its centre is a mean and needn't be a level. Weight in a distant band can pull a mark far out, and the centre too.", "Densities of states are of both spins, and are converged to about 5%, except beside narrow peaks and in dips. Those at the Fermi level are averaged over about 0.1 eV, so beside a steep edge they take in its tail.", "The rest of the states lies in shells that aren't named, such as most elements' outer s, or in no orbital, as between the atoms. Most metals' empty p shells aren't projected on, so their neighbours' counts and shares take in part of that weight.", "These states are calculated without spin–orbit coupling, which would split Se 4p and Ta 5d.", "The remaining notes are on the crystal's structure and ground state.", "The magnetic orders were compared without spin–orbit coupling, which is strong on Ta, and can change which is lowest.", "r²SCAN+rVV10 can give a metal moments that are too large, or that the real one lacks, and can choose the wrong order."], "caution": "The crystal's structure or ground state is in some doubt; see the notes after the results.", "structure": {"cell": {"a": 5.961, "b": 10.325, "c": 13.169, "beta": 98.68}, "sites": [["Ta", "2a", 0, 0, 0], ["Ta", "4i", 0.0838, 0, 0.251], ["Ta", "8j", 0.0839, 0.3334, 0.2516], ["Se", "4i", 0.2065, 0, 0.6214], ["Se", "4i", 0.2979, 0, 0.8788], ["Se", "8j", 0.2096, 0.1692, 0.1213], ["Se", "8j", 0.2073, 0.3335, 0.6214]], "relaxed_in": "r²SCAN+rVV10", "starting_structure": "a guess, made by putting other elements into another crystal's structure, and relaxing or resizing it with learned potentials"}, "values": {"filled_shells": {"Ta 5d": {"electrons_per_atom": 4.0, "centre_eV": -2.89, "lower_mark_eV": null, "upper_mark_eV": -0.3}, "Se 4p": {"electrons_per_atom": 4.3, "centre_eV": -3.67, "lower_mark_eV": -6.0, "upper_mark_eV": -1.6}}, "states_at_the_fermi_level_per_eV_per_atom": 0.38, "mean_states_per_eV_per_atom_in_ranges_from_the_fermi_level": {"−1.5 to 0 eV": 0.42, "−0.3 to 0 eV": 0.58, "0 to 0.3 eV": 0.31, "0 to 1.5 eV": 0.23}, "shares_at_the_fermi_level_percent": {"Ta 5d": 75, "Se 4p": 20, "the rest": 5}, "states_at_the_fermi_level_per_eV_per_atom_of_its_element": {"Ta 5d": 0.78, "Se 4p": 0.12}}, "ground_state": {"method": "r²SCAN+rVV10", "program": "our DFT code", "energy_above_hull_meV_per_atom": 0, "magnetic_order": "ferromagnetic", "kind_of_order_is_decided_in_this_method": false}, "notes_on_the_results": {"notes": ["Part of Ta 5d lies far down, among the s bands, which pull its lower mark down to −8.7 eV, so that isn't given as a value.", "Within 1.5 eV of the Fermi level the density of states, per eV and atom and averaged over about 0.1 eV, is highest (0.99) at −0.50 eV. It stays above half of that from −0.68 to −0.08 eV. Within 1.5 eV of the Fermi level it is lowest (0.025) at −1.15 eV.", "The remaining notes are on the crystal's structure and ground state.", "The magnetic order is undecided, since the lowest states are too close to rank with confidence."]}, "run_times": {"this_property": ["Our DFT code, r²SCAN+rVV10 single point with density of states, 2 runs (19 atoms, 845-point k-mesh for the density of states, spin-polarised): 4.2 min (147 k-points) and 6.0 min (484 k-points) on 16 vCPUs (AMD EPYC)."]}}